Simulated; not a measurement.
{"material": "Fm-3m Au(111) on I-42d ZnCN₂(110)", "family": "metals on semiconductors and insulators", "design": {"substrate": "ZnCN2", "film": "Au", "fit": 1}, "method": "One abrupt interface between two stoichiometric slabs in vacuum, at 0 K, with the film strained to the substrate. Indices are on the axes of each space group's standard setting. Each crystal was relaxed beforehand in r²SCAN+rVV10 in VASP. The learned potential PET-MAD ranked its faces and endings, and with D3 chose the arrangement, and but for magnetic metals and some other magnets set the film's thinning and inner displacements and each slab's far face, which DFT holds as they are. r²SCAN+rVV10 in our DFT code (PAW, 480 eV, dipole correction) relaxed up to 6 Å on each side of the interface, and the same atoms of each slab alone, for up to three pairs of endings. The values are those of the pair with the highest work of separation less the cost of its two cuts, which is the potential's less what the bare slabs gain in DFT. Band edges are those of the unstrained bulk crystals in HSE06, plus any spin–orbit shift from r²SCAN in VASP, lined up by the atoms' potentials in each slab's middle, and followed to the interface along any field there.", "check_against_measurements": {"summary": "The barriers were compared with published measurements on 249 pairs, whatever face was measured and with a pair's two barriers related by its measured gap, and were 0.45 eV off for electrons and 0.53 for holes (root mean square), with the largest misses on wide gaps. Their differences between two substrates under one metal beat predicting none, though for electrons only narrowly without the gaps of over 5 eV, but those between two metals on one substrate didn't: they were 0.44 eV off against 0.38, though 70% of those measured at 0.2 eV or more had the right sign. The works were compared with those of 62 pairs, mostly from liquid drops on ceramics or glass and then raised by 28% (the median by which the solid metals' calculated surface energies exceed their liquids' measured surface tensions), and were 0.76 J/m² too high on average, most of all on nitrides, SiC and diamond, and their differences were worse than predicting none (1.04 against 0.54 J/m²). The dipole is unchecked. Where two metals' barriers were calculated to differ by 0.65 eV or more, the measured difference was typically a third of that, so a ranking of metals is the calculation's, and may not hold in real contacts. The 25 electron barriers that were calculated at 0.6 eV or less, with 1.5 eV or more for holes, were 0.5 eV too low on average. About a fifth of the library was added after this comparison: most of its magnets, ordered alloys and semimetals, every crystal of over 24 atoms, and those with Pr, Nd or a noble gas. Eleven electron barriers with those metals, seven of them Cr's, were then 0.77 eV off, or 0.43 without Cr on BN, which was 2.2 eV too low. Three more were stopped unfinished.", "properties": {"electron barrier": {"bar": "missed, with an error in a change of substrate of 0.63 eV, against a bar of 0.40 and 1.31 for predicting no change", "least_change_taken_as_resolved": "0.65 eV"}, "hole barrier": {"bar": "missed, with an error in a change of substrate of 0.80 eV, against a bar of 0.40 and 1.71 for predicting no change", "least_change_taken_as_resolved": "0.8 eV"}}, "failed": {"a barrier's change between two metals on one substrate": "an error of 0.44 eV, against a bar of 0.40 and 0.38 for predicting no change", "work of separation": "an error in a change of 1.04 J/m², against a bar of 0.45 and 0.54 for predicting no change"}}, "warnings": ["Nothing tests how far the two crystals would react in time, or whether this interface could be grown. Other faces, endings or oxygen contents can give very different values."], "caution": "Some of these results are doubtful; see the notes after them.", "substrate": {"formula": "ZnCN2", "space_group": "I-42d", "lattice_lengths_A": [8.693, 8.693, 5.449], "face": "(110)", "cells_in_the_ending": 1, "outer_planes_before_relaxing": "N, ZnC at 0.5 Å, N₂ at 0.8 Å, ZnC at 1.1 Å", "on_the_relaxed_bare_face": "each element's outermost atom lies at a depth of 0.0 Å for N, 0.3 Å for C and 0.9 Å for Zn", "hse06_gap_eV": 4.92, "r2scan_rvv10_gap_without_spin_orbit_coupling_eV": 3.79, "spin_orbit_coupling_included": true, "bare_ionisation_energy_eV": 7.4, "bare_electron_affinity_eV": 2.48}, "film": {"formula": "Au", "space_group": "Fm-3m", "lattice_lengths_A": [4.112, 4.112, 4.112], "face": "(111)", "cells_in_the_ending": 1, "outer_planes_before_relaxing": "Au, Au at 2.4 Å", "note": "The lattice lengths are the unstrained crystal's, and the bare levels the strained film's.", "bare_work_function_eV": 5.24}, "fit": "14 cells of Au(111) on 3 of ZnCN₂(110), with [11-2] along [1-13], in 100.5 Å² and 214 atoms; the film is strained by +1.9% and −3.8% in the plane and +1.3% along its normal", "values": {"electron_barrier_eV": 3.27, "hole_barrier_eV": 1.65, "work_of_separation_J_per_m2": 0.69, "shortest_distance_across_A": 2.31, "interface_dipole_eV": -0.5}, "standard_errors": {}, "definitions": {"electron_barrier_eV": "The substrate's conduction edge less the Fermi level.", "hole_barrier_eV": "The Fermi level less the substrate's valence edge.", "work_of_separation_J_per_m2": "The energy to part the interface into two relaxed slabs, with the film still strained.", "shortest_distance_across_A": "The shortest distance between an atom of the substrate and one of the film.", "interface_dipole_eV": "How far joining raises the film's levels against the substrate's, from where a common vacuum level puts them."}, "search": ["the learned potential PET-MAD, with D3's dispersion, relaxed 32 placings, and has a work of separation of 0.45 J/m² for this one", "ZnCN₂ ends, before relaxing and in one cell of its face, in N, ZnC at 0.5 Å, N₂ at 0.8 Å, ZnC at 1.1 Å"], "other_endings": [], "bonding": "shortest distance across 2.31 Å (Au–N, the film's atom first); contacts within 1.17 times their covalent radii and 0.7 Å of both atoms' shortest: Au–N 3.0 per nm² at 2.31–2.42 Å, Au–Zn 6.0 per nm² at 2.69–2.97 Å", "structure": {"cell_A": [[8.174, 6.147, 0.0], [-8.174, 6.147, 0.0], [0.0, 0.0, 43.2]], "symbols": "N C Zn N N Zn C N N C Zn N N Zn C N N C Zn N N Zn C N N C Zn N N Zn C N N C Zn N N Zn C N N C Zn N N Zn C N N C Zn N N Zn C N N C Zn N N Zn C N N C Zn N N Zn C N N C Zn N N Zn C N N C Zn N N Zn C N N C Zn N N Zn C N N C Zn N N Zn C N N C Zn N N Zn C N N C Zn N N Zn C N N C Zn N N Zn C N N C Zn N N Zn C N N C Zn N N Zn C N Au Au Au Au Au Au Au Au Au Au Au Au Au Au Au Au Au Au Au Au Au Au Au Au Au Au Au Au Au Au Au Au Au Au Au Au Au Au Au Au Au Au Au Au Au Au Au Au Au Au Au Au Au Au Au Au Au Au Au Au Au Au Au Au Au Au Au Au Au Au", "substrate_atoms": 144, "positions_from_the_learned_potential_A": [[0.98, 7.58, 7.3], [2.07, 7.97, 7.53], [-4.85, 4.11, 8.12], [3.23, 8.4, 7.74], [-6.38, 5.27, 8.05], [-0.68, 7.3, 8.18], [0.67, 11.08, 8.41], [-0.44, 10.82, 8.84], [-0.48, 7.56, 10.23], [0.64, 7.28, 10.63], [-3.4, 4.97, 10.83], [1.76, 6.94, 10.98], [-5.02, 3.85, 11.08], [3.39, 7.99, 11.32], [2.05, 10.37, 11.44], [0.94, 10.69, 11.84], [-1.8, 7.76, 13.31], [-0.68, 8.1, 13.69], [0.68, 10.48, 13.82], [0.43, 8.48, 14.03], [-3.65, 5.41, 14.18], [2.04, 7.4, 14.38], [-4.77, 5.02, 14.52], [-5.88, 4.69, 14.9], [2.29, 7.61, 16.38], [-2.04, 7.27, 16.77], [-6.13, 4.89, 16.9], [-0.93, 6.89, 17.1], [0.43, 9.96, 17.26], [0.68, 7.96, 17.46], [-0.68, 10.35, 17.59], [-4.52, 4.53, 17.97], [0.95, 7.77, 19.46], [2.07, 8.07, 19.84], [-4.78, 4.28, 19.95], [3.18, 8.44, 20.18], [-6.36, 5.39, 20.32], [-0.65, 7.39, 20.56], [0.68, 11.17, 20.61], [-0.44, 10.86, 20.97], [-0.3, 7.6, 22.55], [0.83, 7.27, 22.89], [-3.39, 4.94, 22.93], [1.96, 6.87, 23.17], [-4.93, 3.78, 23.31], [3.55, 7.96, 23.72], [2.09, 10.3, 23.55], [0.96, 10.6, 23.89], [-4.47, 7.58, 7.3], [-3.38, 7.97, 7.53], [-2.12, 10.26, 8.12], [-2.22, 8.4, 7.74], [4.52, 5.27, 8.05], [-6.13, 7.3, 8.18], [3.39, 4.94, 8.41], [2.29, 4.68, 8.84], [-5.93, 7.56, 10.23], [-4.81, 7.28, 10.63], [-0.68, 11.12, 10.83], [-3.69, 6.94, 10.98], [-2.3, 9.99, 11.08], [-2.06, 7.99, 11.32], [4.77, 4.22, 11.44], [3.67, 4.55, 11.84], [0.93, 1.61, 13.31], [2.04, 1.95, 13.69], [3.41, 4.33, 13.82], [-5.02, 8.48, 14.03], [-0.93, 11.55, 14.18], [-3.41, 7.4, 14.38], [6.13, 5.02, 14.52], [5.02, 4.69, 14.9], [-3.16, 7.61, 16.38], [0.68, 1.13, 16.77], [4.77, 4.89, 16.9], [-6.38, 6.89, 17.1], [3.16, 3.81, 17.26], [-4.77, 7.96, 17.46], [2.04, 4.2, 17.59], [-1.8, 10.68, 17.97], [-4.51, 7.76, 19.46], [-3.39, 8.07, 19.84], [-2.05, 10.43, 19.95], [-2.27, 8.44, 20.18], [4.55, 5.4, 20.34], [-6.11, 7.37, 20.55], [3.42, 5.02, 20.6], [2.29, 4.7, 20.93], [-5.8, 7.56, 22.55], [-4.65, 7.3, 22.89], [-0.68, 11.04, 22.94], [-3.52, 6.95, 23.17], [-2.22, 9.92, 23.4], [-1.87, 7.95, 23.71], [4.77, 4.04, 23.56], [3.6, 4.21, 23.85], [-1.75, 1.43, 7.3], [-0.65, 1.83, 7.53], [0.6, 4.11, 8.12], [0.51, 2.26, 7.74], [-0.93, 5.27, 8.05], [4.77, 7.3, 8.18], [-2.05, 4.94, 8.41], [-3.16, 4.68, 8.84], [4.97, 7.56, 10.23], [6.09, 7.28, 10.63], [2.04, 4.97, 10.83], [-0.97, 0.79, 10.98], [0.43, 3.85, 11.08], [0.66, 1.84, 11.32], [-0.68, 4.22, 11.44], [-1.78, 4.55, 11.84], [3.65, 7.76, 13.31], [4.77, 8.1, 13.69], [-2.04, 4.33, 13.82], [-2.29, 2.33, 14.03], [1.8, 5.41, 14.18], [-0.68, 1.26, 14.38], [0.68, 5.02, 14.52], [-0.43, 4.69, 14.9], [-0.43, 1.46, 16.38], [3.41, 7.27, 16.77], [-0.68, 4.89, 16.9], [4.52, 6.89, 17.1], [-2.29, 3.81, 17.26], [-2.04, 1.82, 17.46], [-3.41, 4.2, 17.59], [0.93, 4.53, 17.97], [-1.79, 1.62, 19.46], [-0.67, 1.92, 19.84], [0.66, 4.28, 19.94], [0.45, 2.29, 20.16], [-0.9, 5.4, 20.32], [4.8, 7.39, 20.58], [-2.03, 5.03, 20.6], [-3.16, 4.71, 20.95], [5.13, 7.59, 22.58], [6.25, 7.28, 22.94], [2.05, 4.87, 22.9], [-0.8, 0.74, 23.25], [0.47, 3.75, 23.27], [0.82, 1.82, 23.72], [-0.64, 4.23, 23.51], [-1.7, 4.69, 23.86], [-4.26, 3.26, 35.9], [-2.7, 2.69, 33.43], [4.11, 7.81, 31.03], [-4.26, 3.29, 28.66], [-2.74, 2.7, 26.2], [-6.01, 5.45, 35.9], [-4.45, 4.88, 33.43], [2.36, 10.01, 31.03], [-6.01, 5.5, 28.62], [-4.45, 4.94, 26.29], [0.41, 1.5, 35.9], [-6.2, 7.08, 33.43], [-7.56, 6.06, 31.03], [0.43, 1.54, 28.65], [-6.19, 7.14, 26.09], [-1.34, 3.7, 35.9], [0.22, 3.12, 33.43], [-1.14, 2.1, 31.03], [-1.33, 3.74, 28.61], [0.26, 3.13, 26.25], [0.99, 8.97, 35.9], [2.55, 8.39, 33.43], [1.19, 7.37, 31.03], [1.0, 8.99, 28.58], [2.57, 8.39, 26.2], [-0.76, 11.16, 35.9], [0.8, 10.59, 33.43], [-0.56, 9.57, 31.03], [-0.71, 11.2, 28.61], [0.81, 10.6, 26.18], [5.66, 7.21, 35.9], [7.22, 6.64, 33.43], [5.87, 5.62, 31.03], [5.68, 7.24, 28.65], [7.24, 6.7, 26.21], [-0.18, 6.33, 35.9], [1.39, 5.76, 33.43], [0.03, 4.74, 31.03], [-0.19, 6.36, 28.61], [1.38, 5.82, 26.25], [-1.93, 8.53, 35.9], [-0.37, 7.95, 33.43], [-1.72, 6.93, 31.03], [-1.91, 8.56, 28.65], [-0.43, 7.96, 26.11], [4.5, 4.57, 35.9], [-2.12, 10.15, 33.43], [-3.48, 9.13, 31.03], [4.5, 4.62, 28.62], [-2.08, 10.21, 26.29], [2.74, 6.77, 35.9], [4.3, 6.2, 33.43], [2.95, 5.18, 31.03], [2.75, 6.81, 28.66], [4.34, 6.27, 26.16], [-3.09, 5.89, 35.9], [-1.53, 5.32, 33.43], [-2.89, 4.3, 31.03], [-3.07, 5.94, 28.62], [-1.54, 5.3, 26.17], [-4.85, 8.09, 35.9], [-3.29, 7.51, 33.43], [-4.64, 6.49, 31.03], [-4.83, 8.13, 28.58], [-3.26, 7.55, 26.17], [1.58, 4.14, 35.9], [3.14, 3.56, 33.43], [1.78, 2.54, 31.03], [1.61, 4.17, 28.62], [3.17, 3.63, 26.16]], "relaxed_positions_A": [[0.98, 7.58, 7.3], [2.07, 7.97, 7.53], [-4.85, 4.11, 8.12], [3.23, 8.4, 7.74], [-6.38, 5.27, 8.05], [-0.68, 7.3, 8.18], [0.67, 11.08, 8.41], [-0.44, 10.82, 8.84], [-0.48, 7.56, 10.23], [0.64, 7.28, 10.63], [-3.4, 4.97, 10.83], [1.76, 6.94, 10.98], [-5.02, 3.85, 11.08], [3.39, 7.99, 11.32], [2.05, 10.37, 11.44], [0.94, 10.69, 11.84], [-1.8, 7.76, 13.31], [-0.68, 8.1, 13.69], [0.68, 10.48, 13.82], [0.43, 8.48, 14.03], [-3.65, 5.41, 14.18], [2.04, 7.4, 14.38], [-4.77, 5.02, 14.52], [-5.88, 4.69, 14.9], [2.29, 7.61, 16.38], [-2.04, 7.27, 16.77], [-6.13, 4.89, 16.9], [-0.93, 6.89, 17.1], [0.43, 9.96, 17.26], [0.68, 7.96, 17.46], [-0.68, 10.35, 17.59], [-4.52, 4.53, 17.97], [0.95, 7.77, 19.46], [2.07, 8.09, 19.85], [-4.77, 4.31, 19.96], [3.18, 8.46, 20.2], [-6.36, 5.41, 20.33], [-0.64, 7.41, 20.58], [0.69, 11.18, 20.63], [-0.44, 10.86, 20.99], [-0.29, 7.59, 22.58], [0.84, 7.25, 22.92], [-3.39, 4.92, 22.97], [1.96, 6.86, 23.21], [-4.92, 3.75, 23.32], [3.57, 7.94, 23.78], [2.1, 10.27, 23.56], [0.98, 10.58, 23.9], [-4.47, 7.58, 7.3], [-3.38, 7.97, 7.53], [-2.12, 10.26, 8.12], [-2.22, 8.4, 7.74], [4.52, 5.27, 8.05], [-6.13, 7.3, 8.18], [3.39, 4.94, 8.41], [2.29, 4.68, 8.84], [-5.93, 7.56, 10.23], [-4.81, 7.28, 10.63], [-0.68, 11.12, 10.83], [-3.69, 6.94, 10.98], [-2.3, 9.99, 11.08], [-2.06, 7.99, 11.32], [4.77, 4.22, 11.44], [3.67, 4.55, 11.84], [0.93, 1.61, 13.31], [2.04, 1.95, 13.69], [3.41, 4.33, 13.82], [-5.02, 8.48, 14.03], [-0.93, 11.55, 14.18], [-3.41, 7.4, 14.38], [6.13, 5.02, 14.52], [5.02, 4.69, 14.9], [-3.16, 7.61, 16.38], [0.68, 1.13, 16.77], [4.77, 4.89, 16.9], [-6.38, 6.89, 17.1], [3.16, 3.81, 17.26], [-4.77, 7.96, 17.46], [2.04, 4.2, 17.59], [-1.8, 10.68, 17.97], [-4.5, 7.77, 19.47], [-3.38, 8.08, 19.86], [-2.05, 10.46, 19.95], [-2.27, 8.46, 20.2], [4.56, 5.42, 20.34], [-6.1, 7.4, 20.57], [3.42, 5.04, 20.6], [2.3, 4.71, 20.93], [-5.8, 7.57, 22.58], [-4.66, 7.3, 22.92], [-0.66, 11.02, 22.97], [-3.52, 6.94, 23.22], [-2.2, 9.9, 23.41], [-1.86, 7.93, 23.75], [4.78, 4.03, 23.57], [3.61, 4.21, 23.86], [-1.75, 1.43, 7.3], [-0.65, 1.83, 7.53], [0.6, 4.11, 8.12], [0.51, 2.26, 7.74], [-0.93, 5.27, 8.05], [4.77, 7.3, 8.18], [-2.05, 4.94, 8.41], [-3.16, 4.68, 8.84], [4.97, 7.56, 10.23], [6.09, 7.28, 10.63], [2.04, 4.97, 10.83], [-0.97, 0.79, 10.98], [0.43, 3.85, 11.08], [0.66, 1.84, 11.32], [-0.68, 4.22, 11.44], [-1.78, 4.55, 11.84], [3.65, 7.76, 13.31], [4.77, 8.1, 13.69], [-2.04, 4.33, 13.82], [-2.29, 2.33, 14.03], [1.8, 5.41, 14.18], [-0.68, 1.26, 14.38], [0.68, 5.02, 14.52], [-0.43, 4.69, 14.9], [-0.43, 1.46, 16.38], [3.41, 7.27, 16.77], [-0.68, 4.89, 16.9], [4.52, 6.89, 17.1], [-2.29, 3.81, 17.26], [-2.04, 1.82, 17.46], [-3.41, 4.2, 17.59], [0.93, 4.53, 17.97], [-1.78, 1.62, 19.47], [-0.66, 1.94, 19.85], [0.66, 4.31, 19.95], [0.45, 2.31, 20.18], [-0.9, 5.42, 20.33], [4.8, 7.41, 20.59], [-2.03, 5.05, 20.62], [-3.16, 4.72, 20.97], [5.13, 7.58, 22.6], [6.26, 7.26, 22.96], [2.06, 4.85, 22.92], [-0.8, 0.73, 23.29], [0.48, 3.74, 23.27], [0.82, 1.82, 23.77], [-0.63, 4.22, 23.52], [-1.7, 4.68, 23.87], [-4.32, 3.26, 35.85], [-2.76, 2.69, 33.38], [4.05, 7.81, 30.98], [-4.27, 3.3, 28.63], [-2.75, 2.71, 26.17], [-6.08, 5.45, 35.85], [-4.52, 4.88, 33.38], [2.3, 10.01, 30.98], [-6.03, 5.5, 28.59], [-4.43, 4.95, 26.27], [0.35, 1.5, 35.85], [-6.27, 7.08, 33.38], [-7.63, 6.06, 30.98], [0.41, 1.54, 28.63], [-6.18, 7.13, 26.09], [-1.41, 3.7, 35.85], [0.16, 3.12, 33.38], [-1.2, 2.1, 30.98], [-1.36, 3.73, 28.57], [0.28, 3.12, 26.24], [0.93, 8.96, 35.85], [2.49, 8.39, 33.38], [1.13, 7.37, 30.98], [0.98, 8.99, 28.56], [2.57, 8.4, 26.23], [-0.82, 11.16, 35.85], [0.74, 10.59, 33.38], [-0.62, 9.57, 30.98], [-0.74, 11.21, 28.6], [0.81, 10.62, 26.2], [5.6, 7.21, 35.85], [7.16, 6.64, 33.38], [5.8, 5.62, 30.98], [5.66, 7.24, 28.61], [7.24, 6.71, 26.19], [-0.24, 6.33, 35.85], [1.32, 5.76, 33.38], [-0.04, 4.74, 30.98], [-0.2, 6.36, 28.59], [1.38, 5.82, 26.23], [-1.99, 8.53, 35.85], [-0.43, 7.95, 33.38], [-1.79, 6.93, 30.98], [-1.93, 8.57, 28.63], [-0.42, 7.97, 26.11], [4.43, 4.57, 35.85], [-2.18, 10.15, 33.38], [-3.54, 9.13, 30.98], [4.48, 4.63, 28.58], [-2.06, 10.22, 26.27], [2.68, 6.77, 35.85], [4.24, 6.2, 33.38], [2.88, 5.18, 30.98], [2.73, 6.8, 28.64], [4.34, 6.28, 26.12], [-3.16, 5.89, 35.85], [-1.6, 5.32, 33.38], [-2.95, 4.3, 30.98], [-3.09, 5.93, 28.61], [-1.53, 5.32, 26.16], [-4.91, 8.09, 35.85], [-3.35, 7.51, 33.38], [-4.71, 6.49, 30.98], [-4.84, 8.13, 28.56], [-3.25, 7.57, 26.17], [1.51, 4.14, 35.85], [3.07, 3.56, 33.38], [1.72, 2.54, 30.98], [1.59, 4.17, 28.6], [3.16, 3.64, 26.16]], "largest_force_eV_per_A": 0.019}, "notes_on_the_results": {"known_limit": "Against measurements of liquid metals on crystals with a gap, this method's works of separation did worse than predicting no change. They are those of ideal, clean faces, and can be many times the measured ones, above all on diamond, SiC and nitrides. Our DFT code often warns that a k-mesh, which is shifted off Γ, lacks the crystal's symmetry. For 107 bulk crystals with that warning, the HSE06 gaps were within 0.1 eV of VASP's. Its effect on the slabs is untested. "}, "run_times": ["structure search with the learned potential PET-MAD and D3 (214 atoms): 510 s on 16 vCPUs (Intel Xeon).", "r²SCAN+rVV10 potentials and edges of a bulk crystal in our DFT code (16 atoms): 10 s on 16 vCPUs (AMD EPYC).", "HSE06 band edges of a bulk crystal in our DFT code (16 atoms): 15 s on 16 vCPUs (AMD EPYC).", "r²SCAN+rVV10 relaxation of a slab in our DFT code, 3 runs (70 to 214 atoms): 76 to 598 s each on 16 vCPUs (AMD EPYC).", "r²SCAN+rVV10 single point of a slab in our DFT code (214 atoms): 299 s on 60 vCPUs (AMD EPYC).", "r²SCAN+rVV10 single point of a slab in our DFT code, 2 runs (70 to 144 atoms): 120 to 211 s each on 16 vCPUs (AMD EPYC, Intel Xeon)."]}